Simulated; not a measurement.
{"reaction": "MoO2Br2 + H2 → MoH(O)(OH)Br2", "what": "Addition in the gas: the H–H bond of H2 adds across Mo=O, with H going to Mo.", "about": "One reaction of two uncharged molecules in the gas. The first is a precursor for atomic layer or chemical vapour deposition, a fragment of one or the product of its earlier exchanges, and the other a co-reactant, etchant, by-product or radical that it may meet. Such reactions run where doses overlap, and are only analogues of those on a surface. The reaction was listed by rule, so the same pair may react faster in another way, and its molecules may never have been made. Each is taken as a monomer, though some, such as BH3 and many of Al's, dimerise. Formulas show which atoms are joined, and no multiple bonds.", "method": {"program": "PySCF 2.15.1, in Gaussian basis sets with density fitting. Elements beyond Kr have scalar-relativistic core potentials, and lighter ones no relativity.", "search": "The learned potential OrbMol-v2 searched each molecule's shapes, conformers and spins. It sought the path from random guesses with the bonds half made, and by drawing the free molecules together, and followed each saddle down on both sides. Isomers of one complex are taken to interconvert freely.", "structures": "The lowest few forms of each molecule and the lowest path's saddles were relaxed in ωB97X-D3(BJ), in def2-TZVP with def2-SVP on C and H. So were that path's intermediates, and the reactants' complex and the deepest one where the potential binds them by over 34 kJ/mol, in one whole spin. That functional also gave the harmonic vibrations (by finite differences), the dipoles, the Mayer bond orders and the Hirshfeld charges, whose free atoms are spherical, spin-restricted Hartree–Fock ones.", "energies": "Single points on those structures in def2-TZVPD, with no counterpoise correction. ωB97M-V is the main method, and each molecule has the spin that is lowest in it. Open shells are unrestricted, and so is a singlet saddle, pair's complex or molecule with a partly filled d shell, where ωB97X-D3(BJ) finds that lower. Those states were tested for stability only in that functional, from which the others start. The d⁰ molecules of Cr, Ru and Os were tested too, unless a doubt says otherwise, but are taken as open shells only where all four functionals prefer that by 8 kJ/mol or more, since exact exchange favours it. Other singlet molecules are restricted and untested. r²SCAN has no exact exchange, and usually puts barriers too low. Spin–orbit coupling is left out, but for the levels of free O, OH and halogen atoms, which are from separate first-order PBE0 runs in our DFT code.", "CCSD(T)": "On restricted Hartree–Fock orbitals with a frozen core, in def2-TZVPP, plus MP2's change on going to def2-QZVPP. It isn't extrapolated to a complete basis. Transition metals' outer s and p shells, and the d shells of Ga to Br and In to I, are correlated in these valence bases with no counterpoise correction, which overbinds their saddles and complexes (by up to 26 kJ/mol, or 39%, in a few tests in MP2).", "thermal_terms": "Ideal gases at 1 bar, of rigid rotors with unscaled harmonic vibrations, each in one conformer. The entropy of modes under about 100 cm⁻¹ is damped by Grimme's formula. All the methods share these terms.", "rates": "Transition-state theory from the free reactants over each saddle, with Eckart's tunnelling. That is in series with their meeting, as hard spheres 5 Å across, and with the products' parting, by detailed balance with such a meeting (or for a single product, with its falling apart at kT/h). They're forward rates, in the limit of high pressure, with any complex in a steady state. An error of 10 kJ/mol changes one eightfold at 300 °C. The shared entropies' error can be tenfold too, and isn't in the spread."}, "known_errors": ["Against measurements on small molecules, ωB97M-V missed three of our five marks. Its reaction enthalpies are off by 7 kJ/mol on average (8%) in 27 cases with no transition metal, which passed, and by 20 (24%) in 14 with one, which missed. Its 16 rates of abstraction are off threefold on average, which passed. Its 12 other rates are off twentyfold, and their changes between like cases by 106%, which missed. The worst are its only two of transition metals: Ti(NMe2)4 with NH3 is ten million times too slow, for no known reason, and Fe(CO)4 with H2, which changes spin, 20,000 times too fast. Its 20 activation energies are off by 7 kJ/mol (42%), which missed. In that order CCSD(T), which lacks that Ti case, is off by 6%, 16%, elevenfold, eightfold and 21%. Four more cases have no calculated rate. Nearly all the rates are of silanes and germanes, and none is of Mo, W, Ru, Rh or Ir, nor of an exchange between centres, a silylation, an addition to an oxo or a transfer of O.", "In 47 random cases with a rate, most of them small, a separate search from other random starts gave one over ten times higher in 1 (2%), by 300,000 times, and over ten times lower in 2.", "DFT refines only the potential's lowest saddle for a stage, unless that fails. "], "molecules": {"MoO2Br2": {"spin": "singlet", "charges_e": ["Mo +0.83"], "dipole_D": 1.25, "symmetry_number": 2}, "H2": {"spin": "singlet", "reacting_bonds": ["H–H 0.76 Å, order 1.00"], "dipole_D": 0.0, "symmetry_number": 2}, "MoH(O)(OH)Br2": {"spin": "singlet", "reacting_bonds": ["Mo–H 1.66 Å, order 0.89", "H–O 0.97 Å, order 0.94"], "charges_e": ["Mo +0.77"], "dipole_D": 2.37, "symmetry_number": 1}}, "the_parted_bond_in_the_product": "H–H 3.65 Å, order 0.00", "reaction_enthalpy_at_298_K_kJ_mol": {"ωB97M-V": 38.7, "PW6B95-D3(BJ)": 48.1, "PBE0-D3(BJ)": 39.1, "r²SCAN-D4": 57.3, "CCSD(T)": 61.7, "range": "23.0 kJ/mol, 47% of their mean size", "signs": "agree"}, "of_which_zero_point_kJ_mol": 21.5, "reaction_entropy_at_298_K_J_mol_K": -106.3, "ωB97M-V_reaction_free_energy_at_1_bar_kJ_mol": {"100 °C": 78.8, "200 °C": 90.2, "300 °C": 101.8, "400 °C": 113.4}, "paths": [{"whole_spin": "singlet", "tries": 192, "path": "The lowest found. A lower one may exist.", "stages": [{"saddle_between": "the reactants' complex and the product, by descents in DFT", "imaginary_mode_cm-1": "1751i", "enthalpy_over_the_free_reactants_at_298_K_kJ_mol": {"ωB97M-V": 175.6, "PW6B95-D3(BJ)": 175.5, "PBE0-D3(BJ)": 162.0, "r²SCAN-D4": 167.8, "CCSD(T)": 180.4, "range": "18.4 kJ/mol, 11% of their mean size", "signs": "agree"}, "of_which_zero_point_kJ_mol": 10.6, "entropy_at_298_K_J_mol_K": -110.7, "parting": ["H–H 1.09 Å, order 0.32"], "forming": ["Mo–H 1.82 Å, order 0.61", "H–O 1.24 Å, order 0.40"], "other_bonds_between_the_two": ["Mo–H 1.86 Å, order 0.25"], "charge_on_the_first_reactants_atoms_e": -0.08, "structure_Å": "Mo 0.00 0.00 0.00; Br 1.30 1.13 -1.75; Br 1.59 0.79 1.62; O 0.19 -1.63 -0.10; O -1.61 0.37 0.64; H -1.74 0.29 -0.59; H -1.10 0.11 -1.45"}]}], "rates": {"°C": [100, 200, 300, 400], "log10_rate_constant_cm3_per_molecule_and_s": {"ωB97M-V": [-35.4, -30.8, -27.6, -25.2], "PW6B95-D3(BJ)": [-35.4, -30.8, -27.6, -25.2], "PBE0-D3(BJ)": [-33.6, -29.3, -26.3, -24.2], "r²SCAN-D4": [-34.4, -29.9, -26.8, -24.6], "CCSD(T)": [-36.1, -31.3, -28.0, -25.6], "range": [2.5, 2.0, 1.7, 1.4]}, "ωB97M-V_log10_chance_per_collision": [-26.6, -22.0, -18.9, -16.6], "ωB97M-V_limited_at_300_°C_by": "a saddle", "ωB97M-V_tunnelling_factor_at_the_highest_saddle": [22.0, 4.6, 2.6, 1.9]}, "doubts": ["A single product has to lose its energy in collisions, so at a reactor's low pressure the rate can be far lower, or the product may fall apart in another way."], "run_times": ["search over shapes, conformers and spins, with the learned potential OrbMol-v2, 3 runs (2 to 7 atoms): 12 to 27 s each on 4 vCPUs (AMD EPYC, Intel Xeon).", "ωB97X-D3(BJ) relaxations and vibrations, and single points in four functionals, in PySCF, 2 runs (5 to 7 atoms): 280 to 1,018 s each on 8 vCPUs (AMD EPYC).", "ωB97X-D3(BJ) relaxations and vibrations, and single points in four functionals, in PySCF (2 atoms): 8 s on 4 vCPUs (AMD EPYC).", "search for a reaction's path, with the learned potential OrbMol-v2, 2 runs (7 atoms): 121 to 231 s each on 16 vCPUs (AMD EPYC).", "ωB97X-D3(BJ) saddle search and vibrations, and single points in four functionals, in PySCF (7 atoms): 1,099 s on 8 vCPUs (AMD EPYC).", "CCSD(T) in a triple-zeta basis, and MP2 in that and a quadruple-zeta one, in PySCF, 2 runs (7 atoms): 774 to 788 s each on 16 vCPUs (AMD EPYC, Intel Xeon).", "CCSD(T) in a triple-zeta basis, and MP2 in that and a quadruple-zeta one, in PySCF (5 atoms): 796 s on 8 vCPUs (AMD EPYC).", "CCSD(T) in a triple-zeta basis, and MP2 in that and a quadruple-zeta one, in PySCF (2 atoms): 4 s on 4 vCPUs (AMD EPYC)."]}